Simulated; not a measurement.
{"formula": "Lu5Tc2O12", "space_group": "C2/m", "property": "effective masses", "method": {"name": "r²SCAN without spin–orbit coupling or phonons, as the bare bands' conductivity masses, averaged over each edge's carriers at 300 K", "program": "The DFT code and BoltzTraP2 26.3.1", "known_error": "We have no test on magnets or on bands as narrow as its holes', whose masses depend strongly on the functional, and whose real carriers often hop as small polarons."}, "notes": ["A carrier's mass is the harmonic mean over directions.", "The distance to the next band is the least at one k-point, among the states within 0.1 eV of the edge.", "A density-of-states mass is that of one band with both spins which would hold as many carriers.", "r²SCAN puts lutetium's filled 4f level too high, so it may form the valence top here or mix into it, where a real crystal's doesn't.", "The moments are held in their order, which a real crystal may have lost at 300 K. Another order, even of nearly the same energy, can halve or double a heavy mass.", "Coordinates of k are in the reciprocal axes of the conventional cell.", "The remaining notes are on the crystal's structure and ground state.", "r²SCAN can choose the wrong magnetic order, or give one to a crystal that really has none."], "caution": "Some of these results are doubtful; see the notes after them.", "structure": {"cell": {"a": 12.114, "b": 5.598, "c": 7.311, "beta": 107.83}, "sites": [["Lu", "2a", 0, 0, 0], ["Lu", "4i", 0.3026, 0, 0.1403], ["Lu", "4i", 0.314, 0, 0.6766], ["Tc", "4h", 0, 0.2195, 0.5], ["O", "4i", 0.0025, 0, 0.2954], ["O", "4i", 0.4992, 0, 0.3176], ["O", "8j", 0.1529, 0.252, 0.072], ["O", "8j", 0.1668, 0.2539, 0.5867]], "relaxed_in": "r²SCAN", "starting_structure": "a guess, made by putting other elements into another crystal's structure, and relaxing or resizing it with learned potentials"}, "values": {"electron_mass_mₑ": 2.8, "electron_masses_by_direction_mₑ": {"at 2° from a": 1.4, "along b": 3.7, "at 2° from the normal to the ab plane": 9.1}, "electron_density_of_states_mass_mₑ": 1.8, "effective_density_of_conduction_states_at_300_K_per_cm3": 5.8e+19, "conduction_bottom_at": "zone-boundary point k = (1, 0, −0.5)", "distance_to_the_next_conduction_band_of_its_spin_eV": 1.49, "distance_to_the_conduction_bottom_of_the_other_spin_eV": 0.45, "hole_mass_mₑ": 7.0, "hole_masses_by_direction_mₑ": {"at 4° from a": 4.5, "along b": 7.0, "at 4° from the normal to the ab plane": 15}, "hole_density_of_states_mass_mₑ": 8.0, "effective_density_of_valence_states_at_300_K_per_cm3": 5.7e+20, "valence_top_at": "near k = (0, 0.35, 0.5)", "distance_to_the_next_valence_band_of_its_spin_eV": 0.08, "distance_to_the_valence_top_of_the_other_spin_eV": 0.07}, "ground_state": {"method": "r²SCAN", "program": "dft", "energy_above_hull_meV_per_atom": 0, "magnetic_order": "ferrimagnetic"}, "notes_on_the_results": {"notes": ["HSE06 puts the valence top at zone-boundary point k = (0, 0, 0.5), so the holes' masses may differ from these.", "The gap of these bands, 0.26 eV, is well under HSE06's, 1.37, but HSE06 can overstate the gaps of such compounds, so either may be the nearer.", "The real crystal may be a metal, without these band edges.", "The remaining notes are on the crystal's structure and ground state.", "In its magnetic order, a distortion shifts atoms by up to 0.04 Å, which is averaged out in the structure that is given.", "Without a U, the gap in r²SCAN of a compound with moments on an open d shell can be several times too narrow."]}, "run_times": {"this_property": ["r²SCAN single point with band energies, 6 runs (19 atoms, 200 k-points, spin-polarised): from 58 s (bands at 72 k-points) to 3.5 min (bands at 320 k-points) on 16 vCPUs (Intel Xeon), summing to 12 min.", "BoltzTraP2, band interpolation and Boltzmann transport (19 atoms, 5 bands, 377 irreducible k-points): 4 s on 4 vCPUs (Intel Xeon).", "Together these used 3.3 vCPU-hours."]}}